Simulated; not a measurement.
{"formula": "RaNH", "space_group": "I4mm", "property": "effective masses", "method": {"name": "r²SCAN without spin–orbit coupling or phonons, as the bare bands' conductivity masses, averaged over each edge's carriers at 300 K", "program": "The DFT code and BoltzTraP2 26.3.1", "known_error": "In our tests against HSE06 with spin–orbit coupling, r²SCAN's mean masses were 8% off for the electrons of 12 semiconductors and 13% off for the holes of nine, which were mostly too light."}, "notes": ["A carrier's mass is the harmonic mean over directions.", "The distance to the next band is the least at one k-point, among the states within 0.1 eV of the edge.", "Spin–orbit coupling on its heavy atoms can change the masses markedly.", "Coordinates of k are in the reciprocal axes of the conventional cell.", "The remaining notes are on the crystal's structure and ground state.", "Nearly all the compounds of Ra from which the hull is built are copies of like elements' compounds, so a missing competing phase is likelier than usual.", "The gap in r²SCAN is typically 20 to 30% too narrow, by our tests."], "structure": {"cell": {"a": 4.194, "c": 6.555}, "sites": [["Ra", "2a", 0, 0, 0], ["N", "2a", 0, 0, 0.4012], ["H", "2a", 0, 0, 0.5592]], "relaxed_in": "r²SCAN", "starting_structure": "a guess, made by putting other elements into another crystal's structure, with its cell estimated from like compounds, by learned potentials and a fit to DFT's volumes"}, "values": {"electron_mass_mₑ": 0.27, "electron_masses_by_direction_mₑ": {"in the ab plane": 0.27, "along c": 0.25}, "electron_density_of_states_mass_mₑ": 0.26, "effective_density_of_conduction_states_at_300_K_per_cm3": 3.3e+18, "conduction_bottom_at": "Γ", "distance_to_the_next_conduction_band_eV": 2.54, "hole_mass_mₑ": 0.93, "hole_masses_by_direction_mₑ": {"in the ab plane": 0.76, "along c": 1.7}, "hole_density_of_states_mass_mₑ": 2.4, "effective_density_of_valence_states_at_300_K_per_cm3": 9.1e+19, "valence_top_at": "zone-boundary point k = (0.5, 0.5, 0)", "distance_to_the_next_valence_band_eV": 0.0}, "ground_state": {"method": "r²SCAN", "program": "dft", "energy_above_hull_meV_per_atom": 0, "magnetic_order": "none"}, "run_times": {"this_property": ["r²SCAN single point with band energies, 6 runs (3 atoms, 144 k-points): from 3 s (bands at 16 k-points) to 9 s (bands at 252 k-points) on 4 vCPUs (Intel Xeon), summing to 45 s.", "BoltzTraP2, band interpolation and Boltzmann transport (3 atoms, 3 bands, 604 irreducible k-points): 46 s on 4 vCPUs (Intel Xeon).", "Together these used 6.1 vCPU-minutes."]}}